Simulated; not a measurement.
{"formula": "Sc4Ni2Zn5", "space_group": "P2/m", "property": "Bader charges", "method": {"name": "r²SCAN, with Bader's analysis of the density", "program": "our DFT code", "known_error": "In our tests on over 100 crystals, our DFT code's and VASP's mean charges of an element differed by 0.01 e in the median, and by about 0.3 e at most, in perchlorates, where our DFT code's match a calculation with all the electrons."}, "notes": ["Sites are numbered by element in the order of the structure's list, and are given only where an element's atoms differ by 0.05 e or more.", "A Bader charge is not an oxidation state: in a salt it's usually smaller, and in an alloy it also counts how the atoms share the space.", "Our own script averages the atoms' charges, and gives any maximum of the density on a bond between two like atoms of a non-metal or metalloid to those atoms.", "Electrons between the atoms, as in an electride, count as an atom's unless the density has a maximum there."], "values": {"mean_charges_e": {"Sc": 1.48, "Ni": -1.27, "Zn": -0.68}, "charges_of_unlike_sites_e": {"Zn1": -0.54, "Zn2": -0.74, "Zn3": -0.68}, "mean_basin_volumes_Å3": {"Sc": 11.7, "Ni": 17.9, "Zn": 20.8}}, "structure": {"cell": {"a": 6.708, "b": 3.167, "c": 8.785, "beta": 93.28}, "sites": [["Sc", "2m", 0.2573, 0, 0.5477], ["Sc", "2m", 0.3391, 0, 0.1376], ["Ni", "2n", 0.4391, 0.5, 0.3601], ["Zn", "1b", 0, 0.5, 0], ["Zn", "2n", 0.0601, 0.5, 0.3006], ["Zn", "2n", 0.296, 0.5, 0.8374]], "relaxed_in": "r²SCAN", "starting_structure": "a guess, made by putting other elements into a known structure and scaling its cell"}, "ground_state": {"method": "r²SCAN", "program": "our DFT code", "energy_above_hull_meV_per_atom": 77, "magnetic_order": "none"}, "run_times": {"this_property": ["Our DFT code, r²SCAN single point with Bader charges (11 atoms, 480 k-points): 21 s on 16 vCPUs (AMD EPYC)."]}}